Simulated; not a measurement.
{"formula": "Y5TaN6", "space_group": "C2/m", "property": "plasma frequency and Fermi velocity", "method": {"name": "r²SCAN", "program": "The DFT code and BoltzTraP2 26.3.1", "known_error": "In our tests on 28 metals, its plasma frequencies missed the measured ones by 13% in the median and were mostly too high, most of all in the magnets Fe and FeSn, at 1.7 and 2.6 times the measured."}, "notes": ["BoltzTraP2 interpolated the bands from 366 irreducible k-points. The sums over the Fermi surface are at 300 K, without spin–orbit coupling. The plasma frequency is Drude's, unscreened. All electrons are taken to have one mean free path λ, which isn't calculated. Correlations that make electrons heavier are left out."], "values": {"plasma_frequency_eV": 4.64, "rms_fermi_velocity_1e5_m_per_s": 7.77, "resistivity_times_mean_free_path_1e-16_ohm_m2": 18.1, "lowest_plasma_frequency_eV": 4.44, "highest_plasma_frequency_eV": 4.78, "resistivity_times_mean_free_path_along_best_axis_1e-16_ohm_m2": 17.3, "resistivity_times_mean_free_path_along_worst_axis_1e-16_ohm_m2": 19.9}, "structure": {"cell": {"a": 5.857, "b": 10.136, "c": 5.85, "beta": 109.49}, "sites": [["Y", "2a", 0, 0, 0], ["Y", "4g", 0, 0.3337, 0], ["Y", "4h", 0, 0.1667, 0.5], ["Ta", "2d", 0, 0.5, 0.5], ["N", "4i", 0.2692, 0, 0.7361], ["N", "8j", 0.2327, 0.3455, 0.7338]], "relaxed_in": "r²SCAN", "starting_structure": "a guess, made by putting other elements into a known structure and scaling its cell"}, "ground_state": {"method": "r²SCAN", "program": "dft", "energy_above_hull_meV_per_atom": 29, "magnetic_order": "none"}, "notes_on_the_results": {"notes": ["The plasma frequency is 4.78 eV at 29° from a, 4.69 along b and 4.44 at 29° from the normal to the ab plane, with a root mean square of 4.64.", "The resistivity times λ is 17.3 × 10⁻¹⁶ Ω m² along b, 17.4 at 21° from a and 19.9 at 21° from the normal to the ab plane, with a harmonic mean of 18.1."]}, "run_times": {"this_property": ["r²SCAN single point with band energies, 3 runs (12 atoms, 288 k-points): from 11 s (bands at 150 k-points) to 21 s (bands at 366 k-points) on 16 vCPUs (AMD EPYC), summing to 47 s.", "BoltzTraP2, band interpolation and Boltzmann transport, 2 runs (12 atoms, 3 bands): 7 s (150 irreducible k-points) and 7 s (366 irreducible k-points) on 4 vCPUs (Intel Xeon).", "Together these used 13 vCPU-minutes."]}}